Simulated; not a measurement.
{"series": "Selective deposition: Ru(EtCp)₂ [bis(ethylcyclopentadienyl)ruthenium] on a layer of Si(nPr)Cl₃ [trichloro(propyl)silane] on each surface", "what_changes": "the surface", "about": "These values are gathered from the members' own records, and the series may have further members that aren't given here. A pair of members is compared in the methods that have both. The methods disagree on it if two put it in opposite orders, each by more than any stated margin, and it's otherwise too close to tell if one is within that margin. Signs are counted likewise. A percentage is null where the mean size is within the margin. Agreement between methods doesn't show that they're right.", "quantities": [{"quantity": "the whole precursor's adsorption energy on the full layer, in eV", "methods_and_checks": ["Plane-wave PAW DFT on slabs in the DFT code. Learned potentials proposed the structures, r²SCAN+rVV10 converged them, and any other method is a single point on those. Energies have no zero-point terms. Each member has the fastest of its searched reactions, by transition-state theory at 250 °C and 10 Pa, so the sort can change along the series. A product can fall back until its by-product leaves, or until a further step uses it up, which is assumed to take a second. An H atom that splits off an arriving molecule on a metal is assumed not to return. The layer is one packing in a small periodic cell, on an ideal slab, and a missing molecule repeats in every cell. A real layer has a range of gaps, and boundaries and dirt, and can spread aside to make room. A co-reactant can also change it, as by hydrolysing a silane's remaining ligands. So these numbers don't say whether a real film grows. No barrier in a layer has been checked against a measurement. Forty cases on layers were searched again, from another seed and with twice the effort. In r²SCAN+rVV10, 76 bound states moved by 0.06 eV on average (5% of the binding), and three were lower by 0.2 to 0.9 eV. 126 reactions' tops moved by 0.15 eV (13% of their mean distance from the gas's level): 12 were lower by 0.2 to 1.3 eV, and 14 higher by 0.2 to 1.0. So the fastest rate at 250 °C moved over a hundredfold on 17 of 75 faces. Both searches share their potentials and their rules for sites, and can miss the same path. These are calculated steps on ideal slabs, and no forecast of whether or where a film grows, even where the methods agree. A rule that we built on such steps called 22 of 50 published cases of selective deposition rightly (44%), where always saying “no selectivity” gets 25."], "members": [{"member": "amorphous Si₃N₄ with 4.3 NH₂ and 4.3 NH per nm²", "r²SCAN+rVV10": -0.85, "rev-vdW-DF2": -0.81, "optB88-vdW": -1.18, "HSE06-D3(BJ)": -0.9, "ωB97M-V": -1.02}, {"member": "bare Cu(111)", "r²SCAN+rVV10": -0.85, "rev-vdW-DF2": -0.79, "optB88-vdW": -1.1}, {"member": "bare Ru(0001)", "r²SCAN+rVV10": -1.73, "rev-vdW-DF2": -1.33, "optB88-vdW": -1.48}, {"member": "bare TiN(100)", "r²SCAN+rVV10": -0.89, "rev-vdW-DF2": -0.8, "optB88-vdW": -1.11}], "agreement": {"margin": 0.1, "all methods": {"on_each_member's_sign": {"agree": 4, "disagree": 0}, "on_each_pair's_order": {"agree": 3, "disagree": 0, "too_close_to_tell": 3}}, "rev-vdW-DF2 against r²SCAN+rVV10": {"on_each_member's_sign": {"agree": 4, "disagree": 0}, "on_each_pair's_order": {"agree": 3, "disagree": 0, "too_close_to_tell": 3}, "mean_difference": 0.147, "mean_absolute_difference_as_percent_of_the_mean_size": 13.7, "mean_absolute_difference_in_changes_between_members_as_percent_of_their_mean_size": 41.4}, "optB88-vdW against r²SCAN+rVV10": {"on_each_member's_sign": {"agree": 4, "disagree": 0}, "on_each_pair's_order": {"agree": 3, "disagree": 0, "too_close_to_tell": 3}, "mean_difference": -0.138, "mean_absolute_difference_as_percent_of_the_mean_size": 24.3, "mean_absolute_difference_in_changes_between_members_as_percent_of_their_mean_size": 66.0}}}, {"quantity": "the energy of the fastest reaction's top on the full layer, from the reactants, in eV", "methods_and_checks": ["Plane-wave PAW DFT on slabs in the DFT code. Learned potentials proposed the structures, r²SCAN+rVV10 converged them, and any other method is a single point on those. Energies have no zero-point terms. Each member has the fastest of its searched reactions, by transition-state theory at 250 °C and 10 Pa, so the sort can change along the series. A product can fall back until its by-product leaves, or until a further step uses it up, which is assumed to take a second. An H atom that splits off an arriving molecule on a metal is assumed not to return. The layer is one packing in a small periodic cell, on an ideal slab, and a missing molecule repeats in every cell. A real layer has a range of gaps, and boundaries and dirt, and can spread aside to make room. A co-reactant can also change it, as by hydrolysing a silane's remaining ligands. So these numbers don't say whether a real film grows. No barrier in a layer has been checked against a measurement. Forty cases on layers were searched again, from another seed and with twice the effort. In r²SCAN+rVV10, 76 bound states moved by 0.06 eV on average (5% of the binding), and three were lower by 0.2 to 0.9 eV. 126 reactions' tops moved by 0.15 eV (13% of their mean distance from the gas's level): 12 were lower by 0.2 to 1.3 eV, and 14 higher by 0.2 to 1.0. So the fastest rate at 250 °C moved over a hundredfold on 17 of 75 faces. Both searches share their potentials and their rules for sites, and can miss the same path. These are calculated steps on ideal slabs, and no forecast of whether or where a film grows, even where the methods agree. A rule that we built on such steps called 22 of 50 published cases of selective deposition rightly (44%), where always saying “no selectivity” gets 25."], "members": [{"member": "amorphous Si₃N₄ with 4.3 NH₂ and 4.3 NH per nm²", "note": "N–H* + Ru(EtCp)₂ → N–Ru(EtCp)* + EtCpH.", "r²SCAN+rVV10": 3.38, "rev-vdW-DF2": 3.34, "optB88-vdW": 2.89, "HSE06-D3(BJ)": 3.66, "ωB97M-V": 3.7}, {"member": "bare Cu(111)", "note": "Ru(EtCp)₂ → C₁₄H₁₇Ru* + H*, by C–H scission. Somewhere on its path inhibitors have moved across the face, with no barrier calculated for that.", "r²SCAN+rVV10": 0.65, "rev-vdW-DF2": 0.72, "optB88-vdW": 0.39}, {"member": "bare Ru(0001)", "note": "Ru(EtCp)₂ → C₁₄H₁₇Ru* + H*, by C–H scission. Its top is a constrained structure, and no saddle. Somewhere on its path inhibitors have moved across the face, with no barrier calculated for that.", "r²SCAN+rVV10": -0.91, "rev-vdW-DF2": -0.68, "optB88-vdW": -0.93}, {"member": "bare TiN(100)", "note": "The clean face's reaction Ru(EtCp)₂ → Ru(EtCp)* + EtCp* wasn't searched here. The clean face's reaction Ru(EtCp)₂ → C₁₄H₁₇Ru* + H*, by C–H scission, with the H going to the face's N wasn't searched here. The products of scission of one of its C–H bonds on the face's metal atoms didn't keep their bonds as DFT relaxed them. The products of an attack at the Cl that anchors the inhibitor, with a ligand going to the face's Ti didn't keep their bonds as DFT relaxed them."}], "agreement": {"margin": 0.1, "all methods": {"on_each_member's_sign": {"agree": 3, "disagree": 0}, "on_each_pair's_order": {"agree": 3, "disagree": 0}}, "rev-vdW-DF2 against r²SCAN+rVV10": {"on_each_member's_sign": {"agree": 3, "disagree": 0}, "on_each_pair's_order": {"agree": 3, "disagree": 0}, "mean_difference": 0.0867, "mean_absolute_difference_as_percent_of_the_mean_size": 6.9, "mean_absolute_difference_in_changes_between_members_as_percent_of_their_mean_size": 6.3}, "optB88-vdW against r²SCAN+rVV10": {"on_each_member's_sign": {"agree": 3, "disagree": 0}, "on_each_pair's_order": {"agree": 3, "disagree": 0}, "mean_difference": -0.257, "mean_absolute_difference_as_percent_of_the_mean_size": 15.6, "mean_absolute_difference_in_changes_between_members_as_percent_of_their_mean_size": 11.0}}}, {"quantity": "the whole precursor's adsorption energy on the layer with one molecule missing, in eV", "methods_and_checks": ["Plane-wave PAW DFT on slabs in the DFT code. Learned potentials proposed the structures, r²SCAN+rVV10 converged them, and any other method is a single point on those. Energies have no zero-point terms. Each member has the fastest of its searched reactions, by transition-state theory at 250 °C and 10 Pa, so the sort can change along the series. A product can fall back until its by-product leaves, or until a further step uses it up, which is assumed to take a second. An H atom that splits off an arriving molecule on a metal is assumed not to return. The layer is one packing in a small periodic cell, on an ideal slab, and a missing molecule repeats in every cell. A real layer has a range of gaps, and boundaries and dirt, and can spread aside to make room. A co-reactant can also change it, as by hydrolysing a silane's remaining ligands. So these numbers don't say whether a real film grows. No barrier in a layer has been checked against a measurement. Forty cases on layers were searched again, from another seed and with twice the effort. In r²SCAN+rVV10, 76 bound states moved by 0.06 eV on average (5% of the binding), and three were lower by 0.2 to 0.9 eV. 126 reactions' tops moved by 0.15 eV (13% of their mean distance from the gas's level): 12 were lower by 0.2 to 1.3 eV, and 14 higher by 0.2 to 1.0. So the fastest rate at 250 °C moved over a hundredfold on 17 of 75 faces. Both searches share their potentials and their rules for sites, and can miss the same path. These are calculated steps on ideal slabs, and no forecast of whether or where a film grows, even where the methods agree. A rule that we built on such steps called 22 of 50 published cases of selective deposition rightly (44%), where always saying “no selectivity” gets 25."], "members": [{"member": "amorphous Si₃N₄ with 4.3 NH₂ and 4.3 NH per nm²", "r²SCAN+rVV10": -0.75, "rev-vdW-DF2": -0.67, "optB88-vdW": -0.99, "HSE06-D3(BJ)": -0.8, "ωB97M-V": -0.89}, {"member": "bare Cu(111)", "r²SCAN+rVV10": -1.28, "rev-vdW-DF2": -1.07, "optB88-vdW": -1.39}, {"member": "bare Ru(0001)", "r²SCAN+rVV10": -2.85, "rev-vdW-DF2": -2.38, "optB88-vdW": -2.39}, {"member": "bare TiN(100)", "r²SCAN+rVV10": -1.65, "rev-vdW-DF2": -1.45, "optB88-vdW": -1.78}], "agreement": {"margin": 0.1, "all methods": {"on_each_member's_sign": {"agree": 4, "disagree": 0}, "on_each_pair's_order": {"agree": 6, "disagree": 0}}, "rev-vdW-DF2 against r²SCAN+rVV10": {"on_each_member's_sign": {"agree": 4, "disagree": 0}, "on_each_pair's_order": {"agree": 6, "disagree": 0}, "mean_difference": 0.24, "mean_absolute_difference_as_percent_of_the_mean_size": 14.7, "mean_absolute_difference_in_changes_between_members_as_percent_of_their_mean_size": 17.7}, "optB88-vdW against r²SCAN+rVV10": {"on_each_member's_sign": {"agree": 4, "disagree": 0}, "on_each_pair's_order": {"agree": 6, "disagree": 0}, "mean_difference": -0.005, "mean_absolute_difference_as_percent_of_the_mean_size": 14.4, "mean_absolute_difference_in_changes_between_members_as_percent_of_their_mean_size": 31.8}}}, {"quantity": "the energy of the fastest reaction's top on the layer with one molecule missing, from the reactants, in eV", "methods_and_checks": ["Plane-wave PAW DFT on slabs in the DFT code. Learned potentials proposed the structures, r²SCAN+rVV10 converged them, and any other method is a single point on those. Energies have no zero-point terms. Each member has the fastest of its searched reactions, by transition-state theory at 250 °C and 10 Pa, so the sort can change along the series. A product can fall back until its by-product leaves, or until a further step uses it up, which is assumed to take a second. An H atom that splits off an arriving molecule on a metal is assumed not to return. The layer is one packing in a small periodic cell, on an ideal slab, and a missing molecule repeats in every cell. A real layer has a range of gaps, and boundaries and dirt, and can spread aside to make room. A co-reactant can also change it, as by hydrolysing a silane's remaining ligands. So these numbers don't say whether a real film grows. No barrier in a layer has been checked against a measurement. Forty cases on layers were searched again, from another seed and with twice the effort. In r²SCAN+rVV10, 76 bound states moved by 0.06 eV on average (5% of the binding), and three were lower by 0.2 to 0.9 eV. 126 reactions' tops moved by 0.15 eV (13% of their mean distance from the gas's level): 12 were lower by 0.2 to 1.3 eV, and 14 higher by 0.2 to 1.0. So the fastest rate at 250 °C moved over a hundredfold on 17 of 75 faces. Both searches share their potentials and their rules for sites, and can miss the same path. These are calculated steps on ideal slabs, and no forecast of whether or where a film grows, even where the methods agree. A rule that we built on such steps called 22 of 50 published cases of selective deposition rightly (44%), where always saying “no selectivity” gets 25."], "members": [{"member": "amorphous Si₃N₄ with 4.3 NH₂ and 4.3 NH per nm²", "note": "N–H* + Ru(EtCp)₂ → N–Ru(EtCp)* + EtCpH.", "r²SCAN+rVV10": 2.96, "rev-vdW-DF2": 3.05, "optB88-vdW": 2.63, "HSE06-D3(BJ)": 3.06, "ωB97M-V": 3.05}, {"member": "bare Cu(111)", "note": "Ru(EtCp)₂ → C₁₄H₁₇Ru* + H*, by C–H scission. Somewhere on its path inhibitors have moved across the face, with no barrier calculated for that.", "r²SCAN+rVV10": 0.04, "rev-vdW-DF2": 0.3, "optB88-vdW": -0.01}, {"member": "bare Ru(0001)", "note": "Ru(EtCp)₂ → C₁₄H₁₇Ru* + H*, by C–H scission.", "r²SCAN+rVV10": -2.5, "rev-vdW-DF2": -2.0, "optB88-vdW": -1.9}, {"member": "bare TiN(100)", "note": "[Cl]* + Ru(EtCp)₂ → EtCp* + [Cl]Ru(EtCp), where the inhibitor's group is in square brackets. Its top is a constrained structure, and no saddle. Its products apart lie higher still.", "r²SCAN+rVV10": 1.49, "rev-vdW-DF2": 1.64, "optB88-vdW": 1.25}], "agreement": {"margin": 0.1, "all methods": {"on_each_member's_sign": {"agree": 3, "disagree": 0, "too_close_to_tell": 1}, "on_each_pair's_order": {"agree": 6, "disagree": 0}}, "rev-vdW-DF2 against r²SCAN+rVV10": {"on_each_member's_sign": {"agree": 3, "disagree": 0, "too_close_to_tell": 1}, "on_each_pair's_order": {"agree": 6, "disagree": 0}, "mean_difference": 0.25, "mean_absolute_difference_as_percent_of_the_mean_size": 14.3, "mean_absolute_difference_in_changes_between_members_as_percent_of_their_mean_size": 7.5}, "optB88-vdW against r²SCAN+rVV10": {"on_each_member's_sign": {"agree": 3, "disagree": 0, "too_close_to_tell": 1}, "on_each_pair's_order": {"agree": 6, "disagree": 0}, "mean_difference": -0.005, "mean_absolute_difference_as_percent_of_the_mean_size": 17.5, "mean_absolute_difference_in_changes_between_members_as_percent_of_their_mean_size": 16.7}}}]}